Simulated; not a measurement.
{"reaction": "Rh(Me-amd)(CO)2 + H2 → RhH2(Me-amd)(CO)2", "what": "Oxidative addition in the gas: the metal inserts into the H–H bond of H2.", "abbreviations": {"Me-amd": "N,N'-dimethylacetamidinate, C4H9N2"}, "about": "One reaction of two uncharged molecules in the gas. The first is a precursor for atomic layer or chemical vapour deposition, a fragment of one or the product of its earlier exchanges, and the other a co-reactant, etchant, by-product or radical that it may meet. Such reactions run where doses overlap, and are only analogues of those on a surface. The reaction was listed by rule, so the same pair may react faster in another way, and its molecules may never have been made. Each is taken as a monomer, though some, such as BH3 and many of Al's, dimerise. Formulas show which atoms are joined, and no multiple bonds.", "method": {"program": "PySCF 2.15.1, in Gaussian basis sets with density fitting. Elements beyond Kr have scalar-relativistic core potentials, and lighter ones no relativity.", "search": "The learned potential OrbMol-v2 searched each molecule's shapes, conformers and spins. It sought the path from random guesses with the bonds half made, and by drawing the free molecules together, and followed each saddle down on both sides. Isomers of one complex are taken to interconvert freely.", "structures": "The lowest few forms of each molecule and the lowest path's saddles were relaxed in ωB97X-D3(BJ), in def2-TZVP with def2-SVP on C and H. So were that path's intermediates, and the reactants' complex and the deepest one where the potential binds them by over 34 kJ/mol, in one whole spin. That functional also gave the harmonic vibrations (by finite differences), the dipoles, the Mayer bond orders and the Hirshfeld charges, whose free atoms are spherical, spin-restricted Hartree–Fock ones.", "energies": "Single points on those structures in def2-TZVPD, with no counterpoise correction. ωB97M-V is the main method, and each molecule has the spin that is lowest in it. Open shells are unrestricted, and so is a singlet saddle, pair's complex or molecule with a partly filled d shell, where ωB97X-D3(BJ) finds that lower. Those states were tested for stability only in that functional, from which the others start. The d⁰ molecules of Cr, Ru and Os were tested too, unless a doubt says otherwise, but are taken as open shells only where all four functionals prefer that by 8 kJ/mol or more, since exact exchange favours it. Other singlet molecules are restricted and untested. r²SCAN has no exact exchange, and usually puts barriers too low. Spin–orbit coupling is left out, but for the levels of free O, OH and halogen atoms, which are from separate first-order PBE0 runs in our DFT code.", "thermal_terms": "Ideal gases at 1 bar, of rigid rotors with unscaled harmonic vibrations, each in one conformer. The entropy of modes under about 100 cm⁻¹ is damped by Grimme's formula. All the methods share these terms.", "rates": "Transition-state theory from the free reactants over each saddle, with Eckart's tunnelling. That is in series with their meeting, as hard spheres 5 Å across, and with the products' parting, by detailed balance with such a meeting (or for a single product, with its falling apart at kT/h). They're forward rates, in the limit of high pressure, with any complex in a steady state. An error of 10 kJ/mol changes one eightfold at 300 °C. The shared entropies' error can be tenfold too, and isn't in the spread."}, "known_errors": ["Against measurements on small molecules, ωB97M-V missed three of our five marks. Its reaction enthalpies are off by 7 kJ/mol on average (8%) in 27 cases with no transition metal, which passed, and by 20 (24%) in 14 with one, which missed. Its 16 rates of abstraction are off threefold on average, which passed. Its 12 other rates are off twentyfold, and their changes between like cases by 106%, which missed. The worst are its only two of transition metals: Ti(NMe2)4 with NH3 is ten million times too slow, for no known reason, and Fe(CO)4 with H2, which changes spin, 20,000 times too fast. Its 20 activation energies are off by 7 kJ/mol (42%), which missed. In that order CCSD(T), which lacks that Ti case, is off by 6%, 16%, elevenfold, eightfold and 21%. Four more cases have no calculated rate. Nearly all the rates are of silanes and germanes, and none is of Mo, W, Ru, Rh or Ir, nor of an exchange between centres, a silylation, an addition to an oxo or a transfer of O.", "In 47 random cases with a rate, most of them small, a separate search from other random starts gave one over ten times higher in 1 (2%), by 300,000 times, and over ten times lower in 2.", "DFT refines only the potential's lowest saddle for a stage, unless that fails. "], "molecules": {"Rh(Me-amd)(CO)2": {"spin": "singlet", "charges_e": ["Rh +0.22"], "dipole_D": 3.68, "symmetry_number": 1}, "H2": {"spin": "singlet", "reacting_bonds": ["H–H 0.76 Å, order 1.00"], "dipole_D": 0.0, "symmetry_number": 2}, "RhH2(Me-amd)(CO)2": {"spin": "singlet", "reacting_bonds": ["Rh–H 1.56 Å, order 0.92"], "charges_e": ["Rh +0.29"], "dipole_D": 2.48, "symmetry_number": 2}}, "the_parted_bond_in_the_product": "H–H 2.06 Å, order 0.00", "reaction_enthalpy_at_298_K_kJ_mol": {"ωB97M-V": 27.1, "PW6B95-D3(BJ)": 45.2, "PBE0-D3(BJ)": 35.1, "r²SCAN-D4": 32.2, "range": "18.1 kJ/mol, 52% of their mean size", "signs": "agree"}, "of_which_zero_point_kJ_mol": 15.0, "reaction_entropy_at_298_K_J_mol_K": -116.6, "ωB97M-V_reaction_free_energy_at_1_bar_kJ_mol": {"100 °C": 71.1, "200 °C": 83.8, "300 °C": 96.7, "400 °C": 109.6}, "paths": [{"whole_spin": "singlet", "tries": 144, "path": "The lowest found. A lower one may exist.", "stages": [{"saddle_between": "the reactants' complex and the product, by descents on the potential, whose saddle is like this one", "imaginary_mode_cm-1": "389i", "enthalpy_over_the_free_reactants_at_298_K_kJ_mol": {"ωB97M-V": 73.7, "PW6B95-D3(BJ)": 87.1, "PBE0-D3(BJ)": 74.6, "r²SCAN-D4": 70.3, "range": "16.8 kJ/mol, 22% of their mean size", "signs": "agree"}, "of_which_zero_point_kJ_mol": 8.1, "entropy_at_298_K_J_mol_K": -109.4, "parting": ["H–H 1.00 Å, order 0.47"], "forming": ["Rh–H 1.64 Å, order 0.53", "Rh–H 1.67 Å, order 0.51"], "charge_on_the_first_reactants_atoms_e": 0.04, "structure_Å": "Rh 0.00 0.00 0.00; C 1.67 -0.81 2.97; H 2.44 -1.34 2.39; H 2.21 -0.15 3.68; H 1.12 -1.56 3.56; N 0.83 -0.06 2.07; C -0.13 0.74 2.46; C -0.48 1.06 3.89; H 0.30 0.73 4.59; H -1.43 0.56 4.17; H -0.63 2.15 4.02; N -0.80 1.24 1.42; C -2.08 1.90 1.53; H -2.91 1.20 1.76; H -2.07 2.68 2.31; H -2.32 2.39 0.58; C -1.59 -1.15 0.06; O -2.56 -1.75 0.06; C 1.00 -1.15 -1.12; O 1.61 -1.84 -1.78; H -0.04 1.14 -1.18; H 0.78 1.33 -0.63"}]}], "rates": {"°C": [100, 200, 300, 400], "log10_rate_constant_cm3_per_molecule_and_s": {"ωB97M-V": [-22.4, -20.1, -18.6, -17.6], "PW6B95-D3(BJ)": [-24.3, -21.6, -19.9, -18.6], "PBE0-D3(BJ)": [-22.6, -20.2, -18.7, -17.6], "r²SCAN-D4": [-22.0, -19.8, -18.3, -17.3], "range": [2.3, 1.8, 1.6, 1.3]}, "ωB97M-V_log10_chance_per_collision": [-13.6, -11.4, -9.9, -8.9], "ωB97M-V_limited_at_300_°C_by": "a saddle", "ωB97M-V_tunnelling_factor_at_the_highest_saddle": [1.1, 1.1, 1.0, 1.0]}, "doubts": ["A single product has to lose its energy in collisions, so at a reactor's low pressure the rate can be far lower, or the product may fall apart in another way."], "run_times": ["search over shapes, conformers and spins, with the learned potential OrbMol-v2, 3 runs (2 to 22 atoms): 12 to 221 s each on 4 vCPUs (AMD EPYC, Intel Xeon).", "ωB97X-D3(BJ) relaxations and vibrations, and single points in four functionals, in PySCF, 2 runs (20 to 22 atoms): 1,319 to 3,584 s each on 16 vCPUs (AMD EPYC).", "ωB97X-D3(BJ) relaxations and vibrations, and single points in four functionals, in PySCF (2 atoms): 8 s on 4 vCPUs (AMD EPYC).", "search for a reaction's path, with the learned potential OrbMol-v2, 2 runs (22 atoms): 860 to 1,187 s each on 16 vCPUs (AMD EPYC).", "ωB97X-D3(BJ) saddle search and vibrations, and single points in four functionals, in PySCF (22 atoms): 1,569 s on 16 vCPUs (AMD EPYC)."]}